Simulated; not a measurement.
{"formula": "Y7FeBr12", "space_group": "P-1", "property": "band gap", "method": {"name": "HSE06, without phonons or spin–orbit coupling", "program": "dft", "known_error": "In our tests on 44 magnetic insulators of 3d metals, HSE06 missed the measured gap, mostly an edge of absorption, by 0.7 eV on average, and was usually too wide."}, "notes": ["The least direct gap is taken within one spin.", "HSE06's band edges were sought on its k-mesh, at points where the ground state's bands lie at or near their edges, and where its own levels pointed to a narrower gap. So a place that symmetry doesn't fix is usually taken from those bands, and is only rough.", "HSE06 can hold up moments and open a false gap in a compound that is really a metal, as many with one d electron or a mixed valence are.", "Coordinates of k are in the reciprocal axes of the conventional cell.", "The remaining notes are on the crystal's structure and ground state.", "r²SCAN+rVV10 can choose the wrong magnetic order, or give one to a crystal that really has none."], "caution": "Some of these results are doubtful; see the notes after them.", "structure": {"cell": {"a": 8.985, "b": 9.02, "c": 15.703, "alpha": 94.15, "beta": 94.15, "gamma": 107.16}, "sites": [["Y", "2i", 0.0246, 0.7378, 0.0513], ["Y", "2i", 0.0556, 0.1261, 0.1518], ["Y", "2i", 0.2055, 0.4126, 0.5133], ["Y", "2i", 0.2548, 0.2559, 0.745], ["Y", "2i", 0.2974, 0.0887, 0.988], ["Y", "2i", 0.449, 0.373, 0.3457], ["Y", "2i", 0.4747, 0.7614, 0.4487], ["Fe", "1a", 0, 0, 0], ["Fe", "1h", 0.5, 0.5, 0.5], ["Br", "2i", 0.0415, 0.4347, 0.1154], ["Br", "2i", 0.0686, 0.8433, 0.2364], ["Br", "2i", 0.113, 0.266, 0.3393], ["Br", "2i", 0.1411, 0.6911, 0.4625], ["Br", "2i", 0.1877, 0.1057, 0.5777], ["Br", "2i", 0.2216, 0.5382, 0.6957], ["Br", "2i", 0.2729, 0.9724, 0.8039], ["Br", "2i", 0.3101, 0.3888, 0.9164], ["Br", "2i", 0.3575, 0.8056, 0.035], ["Br", "2i", 0.3933, 0.2335, 0.1616], ["Br", "2i", 0.4201, 0.654, 0.263], ["Br", "2i", 0.4596, 0.0644, 0.3846]], "relaxed_in": "r²SCAN+rVV10", "starting_structure": "a guess, made by putting other elements into another crystal's structure, and relaxing or resizing it with learned potentials"}, "values": {"band_gap_eV": 0.43, "gap_type": "between opposite spins", "valence_top_at": "zone-boundary point k = (0, 0.5, −0.5)", "conduction_bottom_at": "Γ", "least_direct_gap_eV": 0.5, "least_direct_gap_at": "near k = (0.01, 0.37, 0.29)", "sizes_of_the_largest_moments_within_atomic_spheres_μB": {"Fe": 1.46, "Y": 0.13}}, "ground_state": {"method": "r²SCAN+rVV10", "program": "dft", "energy_above_hull_meV_per_atom": 0, "band_gap_eV": 0.17, "magnetic_order": "ferrimagnetic", "kind_of_order_is_decided_in_this_method": false}, "notes_on_the_results": {"notes": ["The valence top is in the minority spin, and the conduction bottom in the other.", "The moments change markedly in HSE06: one on Fe is 1.46 μB, against 0.54 μB in r²SCAN+rVV10.", "The remaining notes are on the crystal's structure and ground state.", "The crystal's relaxation began in space group R-3 with 20 atoms in the primitive cell, and didn't keep that symmetry.", "The magnetic order is undecided, since an order that lay near or below parallel spins in rougher runs has no final run on this structure."]}, "run_times": {"this_property": ["HSE06 single point with band energies, 4 runs (40 atoms, 4 k-points, spin-polarised): from 4.0 min to 7.1 min (both of those: bands at 15 k-points) on 32 vCPUs (Intel Xeon), summing to 25 min.", "PBEsol+U single point, 6 runs (40 atoms, 4 k-points, spin-polarised): 32 s to 3.2 min each on 4 vCPUs (Intel Xeon), summing to 8.4 min.", "PBEsol+U search for the lowest filling of the orbitals (40 atoms, 4 k-points, spin-polarised, light settings): 13 min on 4 vCPUs (Intel Xeon).", "HSE06 single point (40 atoms, 4 k-points, spin-polarised): 2.6 min on 32 vCPUs (Intel Xeon).", "Together these used 16 vCPU-hours."]}}